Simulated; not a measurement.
{"formula": "La6Ge2VS14", "space_group": "P3", "property": "magnetic ground state among collinear orders", "method": {"name": "r²SCAN", "program": "dft", "known_error": "On insulators without a U in our tests, it told rightly whether a magnet has a net moment or is an antiferromagnet in 124 of 135, missed measured ordered moments by 0.4 μB on average, and gave an order to 9 of 22 that really have none. Its competing phases and elements may have used any of our builds. Put on one zero, their energies agreed within 0.13 meV per atom in nine of ten, but about one magnetic run in fifty ended in another state."}, "notes": ["The moments are spins alone, and a site's is that within a sphere whose radius is about 0.4 of its atom's shortest bond."], "caution": "Some of these results are doubtful; see the notes after them.", "values": {"magnetic_order": "antiferromagnetic", "kind_of_order_is_decided_in_this_method": true, "net_moment_μB_per_formula_unit": 0.0, "site_moments_μB": {"V": [2.32, -2.32]}, "list_of_orders": [{"order": "the ground state's order (spins opposed in all of the V–V pairs at 5.85 Å and 2/3 at 10.37 Å)", "energy_meV_per_magnetic_atom": -4.5}, {"order": "spins opposed in all of the V–V pairs at 5.85 Å and none at 10.37 Å", "energy_meV_per_magnetic_atom": -4.4}, {"order": "spins opposed in none of the V–V pairs at 5.85 Å and 2/3 at 10.37 Å", "energy_meV_per_magnetic_atom": -0.2}, {"order": "parallel spins", "energy_meV_per_magnetic_atom": 0}]}, "structure": {"cell": {"a": 10.37, "c": 5.846}, "sites": [["La", "3d", 0.0219, 0.4592, 0], ["La", "3d", 0.3102, 0.2082, 0.5031], ["Ge", "1a", 0, 0, 0.9219], ["Ge", "1b", "1/3", "2/3", 0.4142], ["V", "1c", "2/3", "1/3", 0.2688], ["S", "1a", 0, 0, 0.2942], ["S", "1b", "1/3", "2/3", 0.7869], ["S", "3d", 0.0789, 0.2251, 0.7738], ["S", "3d", 0.1887, 0.7475, 0.2675], ["S", "3d", 0.4269, 0.2474, 0.0332], ["S", "3d", 0.5096, 0.0936, 0.5003]], "relaxed_in": "r²SCAN", "starting_structure": "a guess, made by putting other elements into another crystal's structure, and relaxing or resizing it with learned potentials"}, "ground_state": {"method": "r²SCAN", "program": "dft", "energy_above_hull_meV_per_atom": 0}, "notes_on_the_results": {"notes": ["By their coarse meshes of k-points, the list's energies can be several meV off.", "Spins are opposed in all of the V–V pairs at 5.85 Å. The spins form alternating (011) layers, 4.9 Å apart.", "This is the lowest state found from five collinear starts. The list's distances and energies, per V, are from rougher runs with fewer k-points, on the structure relaxed from parallel spins. With the full k-points, and relaxed only where that promised a gain, this state lies 4.4 meV per V below parallel spins. Relaxing this order promised next to no gain, so its structure is the one to which the parallel start relaxed. The list leaves out the state without moments, which lies at +1734.", "Without a U, the gap in r²SCAN of a compound with moments on an open d shell can be several times too narrow."]}}